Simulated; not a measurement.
{"formula": "La4SbSe3", "space_group": "Cmmm", "property": "Bader charges", "method": {"name": "r²SCAN+rVV10, with Bader's analysis of the density", "program": "our DFT code", "known_error": "In our tests on over 100 crystals, our DFT code's and VASP's mean charges of an element differed by 0.01 e in the median, and by about 0.3 e at most, in perchlorates, where our DFT code's match a calculation with all the electrons."}, "notes": ["A Bader charge is not an oxidation state: in a salt it's usually smaller, and in an alloy it also counts how the atoms share the space.", "Our own script averages the atoms' charges, and gives any maximum of the density on a bond between two like atoms of a non-metal or metalloid to those atoms.", "Electrons between the atoms, as in an electride, count as an atom's unless the density has a maximum there.", "The values leave out spin–orbit coupling."], "values": {"mean_charges_e": {"La": 1.56, "Sb": -1.7, "Se": -1.51}, "mean_basin_volumes_Å3": {"La": 23.8, "Sb": 41.6, "Se": 33.8}}, "structure": {"cell": {"a": 8.754, "b": 12.401, "c": 4.389}, "sites": [["La", "4g", 0.24, 0, 0], ["La", "4j", 0, 0.2452, 0.5], ["Sb", "2c", 0.5, 0, 0.5], ["Se", "2d", 0, 0, 0.5], ["Se", "4e", 0.25, 0.25, 0]], "relaxed_in": "r²SCAN+rVV10", "starting_structure": "a guess, made by putting other elements into a known structure and scaling its cell"}, "ground_state": {"method": "r²SCAN+rVV10", "program": "our DFT code", "energy_above_hull_meV_per_atom": 9, "magnetic_order": "none"}, "run_times": {"this_property": ["Our DFT code, r²SCAN+rVV10 single point with Bader charges (8 atoms, 384 k-points): 22 s on 16 vCPUs (Intel Xeon)."]}}